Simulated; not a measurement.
{"series": "Core-level shifts of the host's atoms around a guest on a site of C next to F on a site of C in 4H-SiC", "what_changes": "the guest and the charge, and with them at times the shape or the kind of site", "about": "These values are gathered from the members' own records, and the series may have further members that aren't given here. A pair of members is compared in the methods that have both. The methods disagree on it if two put it in opposite orders, each by more than any stated margin, and it's otherwise too close to tell if one is within that margin. Signs are counted likewise. A percentage is null where the mean size is within the margin. Agreement between methods doesn't show that they're right.", "quantities": [{"quantity": "the Si 2p shift of the defect's own Si, or else of the one whose bonds it changes most, or if our count of bonds finds none, of the one within 5.5 Å that has the largest initial-state shift, against its own site in the perfect crystal (or, if it's on none, the mean of the sites), in eV", "methods_and_checks": ["Each is a ΔSCF shift in VASP, with a whole core hole, on r²SCAN's structure in a cell of 160 sites, and is positive for a higher binding energy. A small v is a vacancy. This method missed its lab check: r²SCAN's shifts of hosts' atoms were a mean 56% off those measured for the same bonds at surfaces, at interfaces and in films, mostly too large at charged defects and too small at neutral ones, and its shifts of guests were 89% off. That of Si–H in silicon had the wrong sign, and no metal's line was checked. In our tests on a few gas molecules, the frozen core of this PAW file for Si made Si 2p shifts about 10% larger than all-electron ΔSCF's in PySCF with bonds to F or Cl, and about 20% with bonds to O."], "members": [{"member": "B_C–F_C(+2)", "note": "The Si is on or near a site of its own, 1.8 Å from the nearest part of the defect, and has 2 C at 1.82 to 1.83 Å and 1 B at 1.84 Å. The site of C that holds B is of kind 2 of 2, which has 4 Si at 1.89 Å in the perfect crystal. The site of C that holds F is of kind 1 of 2, which has 4 Si at 1.88 to 1.90 Å in the perfect crystal.", "r²SCAN": 0.54, "HSE06": 0.67, "PBEsol": 0.55}, {"member": "B_C–F_C(0)", "note": "The Si is on or near a site of its own, 2.0 Å from the nearest part of the defect, and has 2 C at 1.88 Å and 1 B at 1.97 Å. The site of C that holds F is of kind 2 of 2, which has 4 Si at 1.89 Å in the perfect crystal. The site of C that holds B is of kind 2 of 2, which has 4 Si at 1.89 Å in the perfect crystal. Another Si's initial-state shift in r²SCAN is the other way, +1.13 eV against this one's -0.63.", "r²SCAN": -1.13, "HSE06": -1.07, "PBEsol": -0.98}], "agreement": {"margin": 0.1, "all methods": {"on_each_member's_sign": {"agree": 2, "disagree": 0}, "on_each_pair's_order": {"agree": 1, "disagree": 0}}, "HSE06 against r²SCAN": {"on_each_member's_sign": {"agree": 2, "disagree": 0}, "on_each_pair's_order": {"agree": 1, "disagree": 0}, "mean_difference": 0.095, "mean_absolute_difference_as_percent_of_the_mean_size": 11.4, "mean_absolute_difference_in_changes_between_members_as_percent_of_their_mean_size": 4.2}, "PBEsol against r²SCAN": {"on_each_member's_sign": {"agree": 2, "disagree": 0}, "on_each_pair's_order": {"agree": 1, "disagree": 0}, "mean_difference": 0.08, "mean_absolute_difference_as_percent_of_the_mean_size": 9.6, "mean_absolute_difference_in_changes_between_members_as_percent_of_their_mean_size": 8.4}}}]}